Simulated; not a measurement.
{"property": "nucleation of a metal on a surface: a small cluster", "metal": "Ir", "atoms": 3, "substrate": "hydroxylated monoclinic HfO₂(-111), with 2.3 terminal OH and 2.3 bridging OH per nm²", "series": ["Ir clusters on hydroxylated monoclinic HfO₂(-111), with 2.3 terminal OH and 2.3 bridging OH per nm², by the number of atoms", "Clusters of 3 atoms on hydroxylated monoclinic HfO₂(-111), with 2.3 terminal OH and 2.3 bridging OH per nm², by the metal", "Clusters of 3 Ir atoms, by the substrate"], "slab": "The slab was cut from the bulk crystal, with 3 trilayers, of which the lowest is held. Water was split on it, at places that were sought with the learned potential PET-MAD and ranked in r²SCAN+rVV10. Its back has the same ending, which is held too. Its cell has 126 atoms. A terminal OH can lean over to bridge two Hf at almost no change of energy, so an adsorbate can move it. On the like face of ZrO₂ every OH is bridging.", "method": "Plane-wave PAW DFT, with a dipole correction, a 2×2 k-mesh and 0.03 eV of Gaussian smearing, from which the energies are extrapolated to none. r²SCAN+rVV10 (cutoff 570 eV) chose the structures. PBEsol (510 eV) and rev-vdW-DF2 (510 eV) relaxed those again wherever they give a value, with no wider search. All are on r²SCAN+rVV10's lattice. In the DFT code each final energy had a search for lower electronic states with collinear spins, which doesn't try every magnetic order. There is no spin–orbit, zero-point or thermal term, and no vibrations were calculated. The free atom is in each method's lowest state, which needn't be the real atom's.", "search": "The learned potentials PET-MAD-S v1.6.0 and PET-OMat-S v1.0.0 (with D3) and a third one relaxed 594 random, grown and altered starts, some of them as deep as the lone adatom, and any that split or came within 4.3 Å of its periodic image was dropped. r²SCAN+rVV10 at 450 eV on a 1×1 k-mesh shifted off Γ began to relax 17 of their low structures, and went on with 8, of which 3 had the full settings. A potential also chose some of the relaxations' steps, but every structure here ends on DFT's own forces (at most 0.06 eV/Å, or 0.08 in the other relaxed methods). The lone adatom was relaxed from a structure that another search had found.", "definitions": "On the learned potentials most of this metal's clusters break bonds of this surface, so flat and heaped ones aren't compared. The energies are of the lowest structure that was met by relaxing clusters onto the surface, and include any reaction, so the binding against free atoms is only a lower bound. A positive binding is a gain.", "known_errors": "This method missed our own marks against measurements. In r²SCAN+rVV10, dimers' binding on metals had a median error of 47% (0.09 eV; always guessing the measured median gives 34%), too strong in 6 of 14, with the right sign in 10 of 11 changes over 0.1 eV. Lone atoms' binding, nearly all on metals, had a median error of 26% (0.53 eV; always guessing the measured median gives 15%), too strong in 21 of 26, with the right sign in 48 of 62 changes over 0.1 eV. Whether the flat cluster of six is the lower gave the observed wetting in 50 of 59 pairs, and wrongly said 'wets' in 9 and 'does not wet' in 0, while guessing that metals alone are wetted gets 50. No nitride, silica or passivated face was among these. A search of twice the effort from another seed, on 5 random pairs of this sort, ended over 0.1 eV lower for 3 of 10 structures and as much higher for 1 (by at most 0.6 eV, or 4% of that one's binding against free atoms).", "doubts": ["Some of these results are doubtful; see the notes after them."], "energies_eV": {"binding per atom, against lone adatoms": {"r²SCAN+rVV10": 0.67, "PBEsol": 0.87, "rev-vdW-DF2": 0.83}, "energy per atom over the bulk metal": {"r²SCAN+rVV10": 2.72, "PBEsol": 2.79, "rev-vdW-DF2": 2.66}, "binding per atom, against free atoms": {"r²SCAN+rVV10": 4.86, "PBEsol": 5.58, "rev-vdW-DF2": 5.04}}, "agreement_on_the_sign": {"binding per atom, against lone adatoms": "all 3 methods agree"}, "structures_in_r²SCAN+rVV10": {"surface_cell_ang": [[11.87, 0.0], [-4.94, 11.03]], "lowest": {"shape": "planar", "distances_between_neighbours_ang": [2.27, 2.28], "each_atom's_nearest_in_the_slab_ang": ["H 1.58, O 2.07, O 2.15", "O 1.94", "O 1.83"], "heights_over_the_clean_slab's_highest_atom_but_H_ang": [0.43, 0.37, 0.06], "slab_bonds_parted": {"Hf–O": 3, "H–O": 1}, "largest_move_of_a_slab_atom_but_H_ang": 3.32, "bader_charge_e": 0.39, "atoms'_Hirshfeld_moments_muB": [0.0, 0.5, 0.3], "moment_of_the_cell_muB": 1.0, "highest_filled_and_lowest_empty_level_on_the_mesh_from_the_vacuum_eV": [-5.57, -4.97], "binding_within_the_cluster_lifted_off_and_frozen_eV": 7.61, "binding_of_that_frozen_cluster_to_the_slab_eV": 6.97, "distance_to_its_periodic_image_ang": 8.7, "atoms_from_its_middle_ang": ["Ir 0.32 1.88 0.15", "Ir -0.87 -0.07 0.08", "Ir 0.55 -1.81 -0.23"], "nearest_slab_atoms_ang": ["H -0.58 2.48 1.30", "O 1.22 -3.49 0.00", "O -2.40 -0.90 -0.78", "O 1.70 3.43 0.23", "O 1.51 1.58 -1.63", "H 1.36 4.24 0.61", "Hf -0.60 1.98 -2.35", "Hf 1.97 -0.40 -2.18", "Hf -1.18 -1.92 -2.46", "Hf 1.85 -4.04 -1.86", "O 2.90 -2.28 -2.24", "O -0.11 -0.03 -2.96", "O -2.54 1.40 -2.18", "O 0.03 -3.66 -2.95", "Hf 2.45 3.60 -1.81"]}}, "lone_adatom": {"binding_against_the_free_atom_eV": {"r²SCAN+rVV10": 4.19, "PBEsol": 4.71, "rev-vdW-DF2": 4.22}, "in_r²SCAN+rVV10": {"each_atom's_nearest_in_the_slab_ang": ["H 1.57, O 1.97, O 2.00, O 2.26"], "heights_over_the_clean_slab's_highest_atom_but_H_ang": [0.14], "slab_bonds_parted": {"H–O": 1}, "largest_move_of_a_slab_atom_but_H_ang": 1.08, "bader_charge_e": 0.55, "atoms'_Hirshfeld_moments_muB": [0.8], "moment_of_the_cell_muB": 1.0, "highest_filled_and_lowest_empty_level_on_the_mesh_from_the_vacuum_eV": [-5.3, -3.83]}}, "free_atom's_unpaired_electrons": {"r²SCAN+rVV10": 3.0, "PBEsol": 3.0, "rev-vdW-DF2": 3.0, "HSE06+D3(BJ)": 3.0}, "bulk_metal_cohesive_energy_eV": {"r²SCAN+rVV10": 7.58, "PBEsol": 8.38, "rev-vdW-DF2": 7.71}, "clean_slab_in_r²SCAN+rVV10": {"band_edges_from_the_vacuum_on_a_2x2_mesh_through_Gamma_eV": [-7.01, -2.15]}, "other_runs": "Those of the lone adatom, the clean slab and the other references are in this pair's record of two atoms, and each smaller cluster's in its own.", "notes_on_the_results": {"doubts": ["On the learned potentials, bonds of the slab parted under 59% of the clusters of four that were let down on it. Such structures are many, so a lower one may well have been missed, for the lone adatom too."]}, "run_times": ["relaxations with a learned potential, and not DFT, 2 runs (129 atoms): 18 to 28 s each on one shared H100.", "search for a cluster's structures on the learned potential PET-MAD-S v1.6.0 (129 atoms): 1,416 s on 8 vCPUs (AMD EPYC).", "search for a cluster's structures on the learned potential PET-OMat-S v1.0.0 (129 atoms): 1,176 s on 8 vCPUs (AMD EPYC).", "r²SCAN+rVV10 points of a first look at a cluster, in the DFT code, 6 runs (129 atoms): 245 to 1,174 s each on 8 vCPUs (AMD EPYC, Intel Xeon).", "r²SCAN+rVV10 points of a first look at a cluster (first steps chosen on PET-OMat-S v1.0.0, corrected to them), in the DFT code, 2 runs (129 atoms): 346 to 359 s each on 8 vCPUs (AMD EPYC).", "r²SCAN+rVV10 points of a first look at a cluster (first steps chosen on PET-MAD-S v1.6.0, corrected to them), in the DFT code (129 atoms): 314 s on 8 vCPUs (AMD EPYC).", "r²SCAN+rVV10 points that relax a cluster (first steps chosen on PET-OMat-S v1.0.0, corrected to them), in the DFT code, 2 runs (129 atoms): 469 to 621 s each on 8 vCPUs (AMD EPYC, Intel Xeon).", "r²SCAN+rVV10 points that relax a cluster (first steps chosen on PET-MAD-S v1.6.0, corrected to them), in the DFT code (129 atoms): 1,026 s on 8 vCPUs (Intel Xeon).", "r²SCAN+rVV10 points that relax a cluster, in the DFT code (129 atoms): 213 s on 8 vCPUs (AMD EPYC).", "r²SCAN+rVV10 points that relax a cluster, with the search for lower states (first steps chosen on PET-OMat-S v1.0.0, corrected to them), in the DFT code (129 atoms): 4,044 s on 16 vCPUs (Intel Xeon).", "r²SCAN+rVV10 points that relax a cluster, with the search for lower states (first steps chosen on PET-MAD-S v1.6.0, corrected to them), in the DFT code (129 atoms): 2,239 s on 16 vCPUs (AMD EPYC).", "search for a cluster's structures at the lone adatom's depth, on the learned potential PET-MAD-S v1.6.0, 2 runs (129 atoms): 298 to 477 s each on 16 vCPUs (AMD EPYC, Intel Xeon).", "search for a cluster's structures at the lone adatom's depth, on the learned potential PET-OMat-S v1.0.0, 2 runs (129 atoms): 178 to 281 s each on 16 vCPUs (AMD EPYC, Intel Xeon).", "r²SCAN+rVV10 points of a first look at a cluster (first steps chosen on PET-MAD-S v1.6.0, corrected to them), in the DFT code, 4 runs (129 atoms): 37 to 54 s each on one H100.", "r²SCAN+rVV10 points of a first look at a cluster (first steps chosen on PET-OMat-S v1.0.0, corrected to them), in the DFT code, 4 runs (129 atoms): 23 to 37 s each on one H100.", "r²SCAN+rVV10 points that relax a cluster (first steps chosen on PET-MAD-S v1.6.0, corrected to them), in the DFT code, 2 runs (129 atoms): 28 to 29 s each on one H100.", "r²SCAN+rVV10 points that relax a cluster (first steps chosen on PET-OMat-S v1.0.0, corrected to them), in the DFT code, 2 runs (129 atoms): 33 to 39 s each on one H100.", "r²SCAN+rVV10 points that relax a cluster, with the search for lower states (first steps chosen on PET-MAD-S v1.6.0, corrected to them), in the DFT code (129 atoms): 87 s on one H100.", "PBEsol points that relax a cluster, with the search for lower states (first steps chosen on PET-MAD-S v1.6.0, corrected to them), in the DFT code (129 atoms): 62 s on one H100.", "rev-vdW-DF2 points that relax a cluster, with the search for lower states (first steps chosen on PET-MAD-S v1.6.0, corrected to them), in the DFT code (129 atoms): 99 s on one H100.", "r²SCAN+rVV10 single points of a cluster lifted off its slab, with the search for lower states, in the DFT code (3 atoms): 23 s on one H100."]}